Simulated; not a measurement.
{"material": "Cm ScAl₃N₄(010) [wurtzite (11-20)] on P4₂/nmc ZrO₂(100)", "family": "junctions of semiconductors and insulators", "design": {"substrate": "ZrO2 P4_2/nmc", "film": "ScAl3N4", "fit": 1}, "method": "One abrupt interface between two stoichiometric slabs in vacuum, at 0 K, with the film strained to the substrate. Indices are on the axes of each space group's standard setting. Each crystal was relaxed beforehand in r²SCAN+rVV10 in VASP. The learned potential PET-MAD ranked its faces and endings, and with D3 chose the arrangement, and but for magnetic metals and some other magnets set the film's thinning and inner displacements and each slab's far face, which DFT holds as they are. r²SCAN+rVV10 in our DFT code (PAW, 480 eV, dipole correction) relaxed up to 6 Å on each side of the interface, and the same atoms of each slab alone, for up to three pairs of endings. The values are those of the pair with the highest work of separation less the cost of its two cuts, which is the potential's less what the bare slabs gain in DFT. Band edges are those of the unstrained bulk crystals in HSE06, plus any spin–orbit shift from r²SCAN in VASP, lined up by the atoms' potentials in each slab's middle, and followed to the interface along any field there.", "check_against_measurements": {"summary": "The valence offsets were compared with published measurements on 103 pairs, whatever face was measured, and the conduction offsets on 40, many of them derived from measured gaps. They were 0.91 and 0.93 eV off (root mean square). Half of the valence offsets were within 0.38 eV, but 19 missed by over 1 eV, and the worst by 3.9 eV. Sorted afterwards, those with a face that is said to be made neutral by a partly filled plane, or with a warning of a field, did no better than predicting no change, and those with a gap of over 6 eV were about 1.2 eV off. The work and the dipole are unchecked. About a fifth of the library was added after this comparison: most of its magnets, ordered alloys and semimetals, every crystal of over 24 atoms, and those with Pr, Nd or a noble gas.", "properties": {"valence offset": {"bar": "missed, with a mean error in a change of 0.92 eV, against a bar of 0.35 and 1.76 for predicting no change", "least_change_taken_as_resolved": "0.95 eV"}, "conduction offset": {"bar": "missed, with a mean error in a change of 0.70 eV, against a bar of 0.35 and 1.42 for predicting no change", "least_change_taken_as_resolved": "0.95 eV"}}}, "known_limit": "Our DFT code often warns that a k-mesh, which is shifted off Γ, lacks the crystal's symmetry. For 107 bulk crystals with that warning, the HSE06 gaps were within 0.1 eV of VASP's. Its effect on the slabs is untested.", "warnings": ["ScAl₃N₄ is a small ordered cell, which stands for a crystal whose mixed atoms are usually disordered. Its gap and band edges may differ from a random one's by a few tenths of an eV.", "Nothing tests how far the two crystals would react in time, or whether this interface could be grown. Other faces, endings or oxygen contents can give very different values."], "caution": "Some of these results are doubtful; see the notes after them.", "substrate": {"formula": "ZrO2", "space_group": "P4_2/nmc", "lattice_lengths_A": [3.596, 3.596, 5.201], "face": "(100)", "cells_in_the_ending": 1, "outer_planes_before_relaxing": "ZrO₂, ZrO₂ at 1.8 Å", "on_the_relaxed_bare_face": "each element's outermost atom lies at a depth of 0.0 Å for O and 0.3 Å for Zr", "hse06_gap_eV": 5.69, "r2scan_rvv10_gap_without_spin_orbit_coupling_eV": 4.58, "spin_orbit_coupling_included": true, "bare_ionisation_energy_eV": 7.11, "bare_electron_affinity_eV": 1.42}, "film": {"formula": "ScAl3N4", "space_group": "Cm", "lattice_lengths_A": [11.554, 3.202, 5.592], "face": "(010)", "cells_in_the_ending": 1, "outer_planes_before_relaxing": "ScAl₃N₄, ScAl₃N₄ at 1.6 Å", "on_the_relaxed_bare_face": "each element's outermost atom lies at a depth of 0.0 Å for Sc, 0.1 Å for N and 0.4 Å for Al", "note": "The lattice lengths are the unstrained crystal's, and the bare levels the strained film's.", "hse06_gap_eV": 5.04, "r2scan_rvv10_gap_without_spin_orbit_coupling_eV": 4.23, "spin_orbit_coupling_included": false, "bare_ionisation_energy_eV": 5.99, "bare_electron_affinity_eV": 0.95}, "fit": "2 cells of ScAl₃N₄(010) on 6 of ZrO₂(100), with [101] along [001], in 112.2 Å² and 390 atoms; the film is strained by +2.9% and −3.5% in the plane and +0.5% along its normal", "values": {"valence_offset_eV": 1.69, "conduction_offset_eV": 1.03, "work_of_separation_J_per_m2": 1.81, "shortest_distance_across_A": 1.78, "interface_dipole_eV": 0.57, "alignment": "staggered (type II), with the lower conduction edge in ZrO₂ and the higher valence edge in ScAl₃N₄"}, "standard_errors": {}, "definitions": {"valence_offset_eV": "The film's valence edge less the substrate's.", "conduction_offset_eV": "The film's conduction edge less the substrate's.", "work_of_separation_J_per_m2": "The energy to part the interface into two relaxed slabs, with the film still strained.", "shortest_distance_across_A": "The shortest distance between an atom of the substrate and one of the film.", "interface_dipole_eV": "How far joining raises the film's levels against the substrate's, from where a common vacuum level puts them."}, "search": ["the learned potential PET-MAD, with D3's dispersion, relaxed 32 placings, and has a work of separation of 1.90 J/m² for this one", "ZrO₂ ends, before relaxing and in one cell of its face, in ZrO₂, ZrO₂ at 1.8 Å", "ScAl₃N₄ ends, before relaxing and in one cell of its face, in ScAl₃N₄, ScAl₃N₄ at 1.6 Å", "ScAl₃N₄'s indices are on its ordered cell's axes, and its (010) is the (11-20) face of its parent wurtzite"], "other_endings": [], "bonding": "shortest distance across 1.78 Å (Al–O, the film's atom first); contacts within 1.17 times their covalent radii and 0.7 Å of both atoms' shortest: Al–O 5.3 per nm² at 1.78–1.87 Å, Sc–O 2.7 per nm² at 2.02–2.44 Å, N–Zr 5.3 per nm² at 2.18–2.31 Å", "structure": {"cell_A": [[0.0, 10.402, 0.0], [-10.788, 0.0, 0.0], [0.0, 0.0, 51.2]], "symbols": "Zr O O Zr O O Zr O O Zr O O Zr O O Zr O O Zr O O Zr O O Zr O O Zr O O Zr O O Zr O O Zr O O Zr O O Zr O O Zr O O Zr O O Zr O O Zr O O Zr O O Zr O O Zr O O Zr O O Zr O O Zr O O Zr O O Zr O O Zr O O Zr O O Zr O O Zr O O Zr O O Zr O O Zr O O Zr O O Zr O O Zr O O Zr O O Zr O O Zr O O Zr O O Zr O O Zr O O Zr O O Zr O O Zr O O Zr O O Zr O O Zr O O Zr O O Zr O O Zr O O Zr O O Zr O O Zr O O Zr O O Zr O O Zr O O Zr O O Zr O O Zr O O Zr O O Zr O O Zr O O Zr O O Zr O O Sc Al Al Al N N N N Sc Al Al Al N N N N Sc Al Al Al N N N N Sc Al Al Al N N N N Sc Al Al Al N N N N Sc Al Al Al N N N N Sc Al Al Al N N N N Sc Al Al Al N N N N Sc Al Al Al N N N N Sc Al Al Al N N N N Sc Al Al Al N N N N Sc Al Al Al N N N N Sc Al Al Al N N N N Sc Al Al Al N N N N Sc Al Al Al N N N N Sc Al Al Al N N N N Sc Al Al Al N N N N Sc Al Al Al N N N N Sc Al Al Al N N N N Sc Al Al Al N N N N Sc Al Al Al N N N N Sc Al Al Al N N N N Sc Al Al Al N N N N Sc Al Al Al N N N N", "substrate_atoms": 198, "positions_from_the_learned_potential_A": [[-7.19, 2.11, 6.92], [-5.39, 0.98, 6.58], [-5.39, 3.43, 6.64], [-5.39, 9.96, 8.19], [-7.19, 0.75, 8.44], [-7.19, 3.39, 8.47], [-7.19, 2.55, 10.41], [-5.39, 1.6, 10.4], [-5.4, 4.19, 10.25], [-5.39, 0.0, 12.09], [-7.19, 1.04, 12.09], [-7.19, 3.64, 12.09], [-7.19, 2.6, 13.89], [-5.39, 1.56, 13.89], [-5.39, 4.16, 13.89], [-5.39, 0.0, 15.69], [-7.19, 1.04, 15.69], [-7.19, 3.64, 15.69], [-7.19, 2.6, 17.48], [-5.39, 1.56, 17.48], [-5.39, 4.16, 17.48], [-5.39, 0.0, 19.28], [-7.19, 1.04, 19.28], [-7.19, 3.64, 19.28], [-7.16, 2.64, 21.07], [-5.5, 1.5, 21.12], [-5.25, 4.12, 21.05], [-5.31, 10.4, 22.88], [-7.14, 0.98, 23.21], [-6.78, 3.53, 22.9], [-7.35, 2.46, 24.7], [-4.39, 1.12, 24.89], [-6.45, 4.15, 25.44], [-7.19, 7.31, 6.92], [-5.39, 6.18, 6.58], [-5.39, 8.63, 6.64], [-5.39, 4.76, 8.19], [-7.19, 5.95, 8.44], [-7.19, 8.59, 8.47], [-7.19, 7.75, 10.41], [-5.39, 6.8, 10.4], [-5.4, 9.39, 10.25], [-5.39, 5.2, 12.09], [-7.19, 6.24, 12.09], [-7.19, 8.84, 12.09], [-7.19, 7.8, 13.89], [-5.39, 6.76, 13.89], [-5.39, 9.36, 13.89], [-5.39, 5.2, 15.69], [-7.19, 6.24, 15.69], [-7.19, 8.84, 15.69], [-7.19, 7.8, 17.48], [-5.39, 6.76, 17.48], [-5.39, 9.36, 17.48], [-5.39, 5.2, 19.28], [-7.19, 6.24, 19.28], [-7.19, 8.84, 19.28], [-7.25, 7.8, 21.05], [-5.52, 6.74, 21.08], [-5.21, 9.35, 21.1], [-5.39, 5.24, 22.8], [-7.25, 6.17, 22.98], [-6.98, 8.81, 22.8], [-7.3, 7.52, 24.63], [-4.92, 6.64, 24.55], [-6.42, 9.17, 25.24], [-3.6, 2.11, 6.92], [-1.8, 0.98, 6.58], [-1.8, 3.43, 6.64], [-1.8, 9.96, 8.19], [-3.59, 0.75, 8.44], [-3.6, 3.39, 8.47], [-3.59, 2.55, 10.41], [-1.8, 1.6, 10.4], [-1.8, 4.19, 10.25], [-1.8, 0.0, 12.09], [-3.6, 1.04, 12.09], [-3.6, 3.64, 12.09], [-3.6, 2.6, 13.89], [-1.8, 1.56, 13.89], [-1.8, 4.16, 13.89], [-1.8, 0.0, 15.69], [-3.6, 1.04, 15.69], [-3.6, 3.64, 15.69], [-3.6, 2.6, 17.48], [-1.8, 1.56, 17.48], [-1.8, 4.16, 17.48], [-1.8, 0.0, 19.28], [-3.6, 1.04, 19.28], [-3.6, 3.64, 19.28], [-3.59, 2.58, 21.07], [-1.67, 1.53, 21.1], [-2.02, 4.13, 21.06], [-1.73, 0.12, 22.74], [-3.61, 0.95, 22.39], [-3.67, 3.81, 23.27], [-3.25, 2.83, 24.95], [-1.85, 1.55, 24.16], [-1.43, 3.85, 25.32], [-3.6, 7.31, 6.92], [-1.8, 6.18, 6.58], [-1.8, 8.63, 6.64], [-1.8, 4.76, 8.19], [-3.59, 5.95, 8.44], [-3.6, 8.59, 8.47], [-3.59, 7.75, 10.41], [-1.8, 6.8, 10.4], [-1.8, 9.39, 10.25], [-1.8, 5.2, 12.09], [-3.6, 6.24, 12.09], [-3.6, 8.84, 12.09], [-3.6, 7.8, 13.89], [-1.8, 6.76, 13.89], [-1.8, 9.36, 13.89], [-1.8, 5.2, 15.69], [-3.6, 6.24, 15.69], [-3.6, 8.84, 15.69], [-3.6, 7.8, 17.48], [-1.8, 6.76, 17.48], [-1.8, 9.36, 17.48], [-1.8, 5.2, 19.28], [-3.6, 6.24, 19.28], [-3.6, 8.84, 19.28], [-3.61, 7.8, 21.07], [-1.71, 6.74, 21.07], [-1.96, 9.32, 21.03], [-1.85, 5.28, 22.78], [-3.63, 6.12, 22.32], [-3.63, 8.98, 23.23], [-3.38, 8.16, 25.01], [-2.08, 6.7, 24.32], [-1.54, 8.99, 25.44], [-0.0, 2.11, 6.92], [-8.99, 0.98, 6.58], [-8.99, 3.43, 6.64], [-8.99, 9.96, 8.19], [-10.79, 0.75, 8.44], [-0.0, 3.39, 8.47], [-10.78, 2.55, 10.41], [-8.99, 1.6, 10.4], [-8.99, 4.19, 10.25], [-8.99, 0.0, 12.09], [0.0, 1.04, 12.09], [0.0, 3.64, 12.09], [0.0, 2.6, 13.89], [-8.99, 1.56, 13.89], [-8.99, 4.16, 13.89], [-8.99, 0.0, 15.69], [0.0, 1.04, 15.69], [0.0, 3.64, 15.69], [0.0, 2.6, 17.48], [-8.99, 1.56, 17.48], [-8.99, 4.16, 17.48], [-8.99, 0.0, 19.28], [0.0, 1.04, 19.28], [0.0, 3.64, 19.28], [-10.68, 2.59, 21.08], [-8.91, 1.58, 21.03], [-8.95, 4.15, 21.14], [-8.86, 10.19, 23.09], [-10.56, 1.01, 22.89], [-0.26, 3.7, 22.81], [-10.77, 2.36, 24.58], [-9.07, 1.13, 25.12], [-9.02, 3.52, 24.2], [-0.0, 7.31, 6.92], [-8.99, 6.18, 6.58], [-8.99, 8.63, 6.64], [-8.99, 4.76, 8.19], [-10.79, 5.95, 8.44], [-0.0, 8.59, 8.47], [-10.78, 7.75, 10.41], [-8.99, 6.8, 10.4], [-8.99, 9.39, 10.25], [-8.99, 5.2, 12.09], [0.0, 6.24, 12.09], [0.0, 8.84, 12.09], [0.0, 7.8, 13.89], [-8.99, 6.76, 13.89], [-8.99, 9.36, 13.89], [-8.99, 5.2, 15.69], [0.0, 6.24, 15.69], [0.0, 8.84, 15.69], [0.0, 7.8, 17.48], [-8.99, 6.76, 17.48], [-8.99, 9.36, 17.48], [-8.99, 5.2, 19.28], [0.0, 6.24, 19.28], [0.0, 8.84, 19.28], [-10.78, 7.83, 21.09], [-9.01, 6.76, 21.07], [-9.05, 9.36, 21.18], [-9.08, 5.09, 22.97], [-10.76, 6.27, 22.88], [-0.4, 8.84, 22.91], [-0.13, 7.55, 24.58], [-9.12, 6.3, 24.8], [-9.07, 8.68, 24.31], [-1.6, 0.83, 44.62], [-3.32, 3.22, 44.05], [-1.89, 5.89, 44.18], [-3.27, 8.51, 44.11], [-3.5, 1.46, 44.36], [-1.74, 4.09, 44.23], [-3.42, 6.76, 44.52], [-1.67, 9.3, 44.24], [-9.8, 6.0, 42.92], [-0.79, 8.58, 42.78], [-9.76, 0.79, 42.85], [-0.78, 3.39, 42.77], [-0.94, 6.66, 42.79], [-9.78, 9.21, 42.76], [-0.71, 1.51, 42.91], [-9.78, 3.91, 42.72], [-1.65, 0.77, 41.25], [-3.51, 3.3, 41.14], [-1.73, 5.99, 41.18], [-3.49, 8.58, 41.15], [-3.61, 1.38, 41.19], [-1.7, 4.0, 41.17], [-3.46, 6.7, 41.24], [-1.67, 9.08, 41.15], [-9.77, 5.95, 39.58], [-0.83, 8.49, 39.58], [-9.82, 0.77, 39.58], [-0.81, 3.38, 39.58], [-0.92, 6.58, 39.58], [-9.8, 9.2, 39.58], [-0.74, 1.51, 39.58], [-9.76, 3.86, 39.58], [-1.68, 0.75, 37.97], [-3.52, 3.29, 37.97], [-1.73, 5.97, 37.97], [-3.5, 8.59, 37.97], [-3.62, 1.38, 37.97], [-1.71, 4.0, 37.97], [-3.44, 6.71, 37.97], [-1.67, 9.06, 37.97], [-9.77, 5.95, 36.36], [-0.83, 8.49, 36.36], [-9.82, 0.77, 36.36], [-0.81, 3.38, 36.36], [-0.92, 6.58, 36.36], [-9.8, 9.2, 36.36], [-0.74, 1.51, 36.36], [-9.76, 3.86, 36.36], [-1.68, 0.75, 34.76], [-3.52, 3.29, 34.75], [-1.73, 5.97, 34.76], [-3.5, 8.59, 34.75], [-3.62, 1.38, 34.76], [-1.71, 4.0, 34.75], [-3.44, 6.71, 34.76], [-1.67, 9.06, 34.76], [-9.77, 5.95, 33.15], [-0.83, 8.49, 33.15], [-9.82, 0.77, 33.15], [-0.81, 3.38, 33.14], [-0.92, 6.58, 33.15], [-9.8, 9.2, 33.15], [-0.74, 1.51, 33.15], [-9.76, 3.86, 33.15], [-1.68, 0.76, 31.5], [-3.51, 3.3, 31.55], [-1.75, 5.99, 31.52], [-3.51, 8.58, 31.55], [-3.62, 1.38, 31.52], [-1.71, 4.0, 31.56], [-3.47, 6.69, 31.49], [-1.7, 9.07, 31.59], [-9.85, 5.96, 29.95], [-0.84, 8.52, 30.01], [-9.84, 0.78, 29.94], [-0.8, 3.4, 29.98], [-1.02, 6.61, 29.88], [-9.82, 9.22, 30.03], [-0.79, 1.51, 29.84], [-9.76, 3.88, 30.02], [-1.68, 0.8, 28.12], [-3.46, 3.3, 28.36], [-1.7, 6.04, 28.14], [-3.5, 8.57, 28.33], [-3.68, 1.38, 28.19], [-1.72, 4.07, 28.42], [-3.51, 6.68, 27.89], [-1.74, 9.13, 28.48], [-9.5, 5.87, 26.74], [-0.71, 8.59, 27.07], [-9.76, 0.72, 26.8], [-0.7, 3.49, 26.98], [-0.59, 6.75, 26.75], [-9.85, 9.32, 27.04], [-0.59, 1.64, 26.58], [-9.75, 3.93, 26.97], [-6.99, 0.83, 44.62], [-8.72, 3.22, 44.05], [-7.28, 5.89, 44.18], [-8.67, 8.51, 44.11], [-8.89, 1.46, 44.36], [-7.14, 4.09, 44.23], [-8.81, 6.76, 44.52], [-7.06, 9.3, 44.24], [-4.41, 6.0, 42.92], [-6.19, 8.58, 42.78], [-4.36, 0.79, 42.85], [-6.17, 3.39, 42.77], [-6.33, 6.66, 42.79], [-4.38, 9.21, 42.76], [-6.1, 1.51, 42.91], [-4.38, 3.91, 42.72], [-7.05, 0.77, 41.25], [-8.9, 3.3, 41.14], [-7.13, 5.99, 41.18], [-8.88, 8.58, 41.15], [-9.0, 1.38, 41.19], [-7.1, 4.0, 41.17], [-8.85, 6.7, 41.24], [-7.06, 9.08, 41.15], [-4.37, 5.95, 39.58], [-6.22, 8.49, 39.58], [-4.42, 0.77, 39.58], [-6.2, 3.38, 39.58], [-6.31, 6.58, 39.58], [-4.41, 9.2, 39.58], [-6.13, 1.51, 39.58], [-4.37, 3.86, 39.58], [-7.07, 0.75, 37.97], [-8.92, 3.29, 37.97], [-7.12, 5.97, 37.97], [-8.9, 8.59, 37.97], [-9.01, 1.38, 37.97], [-7.11, 4.0, 37.97], [-8.83, 6.71, 37.97], [-7.07, 9.06, 37.97], [-4.37, 5.95, 36.36], [-6.22, 8.49, 36.36], [-4.42, 0.77, 36.36], [-6.2, 3.38, 36.36], [-6.31, 6.58, 36.36], [-4.41, 9.2, 36.36], [-6.13, 1.51, 36.36], [-4.37, 3.86, 36.36], [-7.07, 0.75, 34.76], [-8.92, 3.29, 34.75], [-7.12, 5.97, 34.76], [-8.9, 8.59, 34.75], [-9.01, 1.38, 34.76], [-7.11, 4.0, 34.75], [-8.83, 6.71, 34.76], [-7.07, 9.06, 34.76], [-4.37, 5.95, 33.15], [-6.22, 8.49, 33.15], [-4.42, 0.77, 33.15], [-6.2, 3.38, 33.14], [-6.31, 6.58, 33.15], [-4.41, 9.2, 33.15], [-6.13, 1.51, 33.15], [-4.37, 3.86, 33.15], [-7.07, 0.76, 31.51], [-8.9, 3.29, 31.57], [-7.1, 5.98, 31.54], [-8.89, 8.58, 31.57], [-9.02, 1.38, 31.55], [-7.09, 4.01, 31.57], [-8.82, 6.7, 31.54], [-7.06, 9.08, 31.57], [-4.28, 5.99, 29.76], [-6.19, 8.52, 30.0], [-4.4, 0.77, 29.88], [-6.15, 3.41, 30.0], [-6.23, 6.61, 29.96], [-4.4, 9.18, 29.95], [-6.11, 1.54, 29.91], [-4.33, 3.9, 29.94], [-7.1, 0.8, 28.3], [-8.87, 3.33, 28.43], [-7.12, 6.07, 28.4], [-8.89, 8.61, 28.44], [-8.99, 1.43, 28.4], [-7.02, 4.08, 28.42], [-8.82, 6.74, 28.45], [-7.05, 9.13, 28.44], [-4.88, 5.74, 26.35], [-6.11, 8.61, 26.92], [-4.69, 0.69, 26.61], [-6.02, 3.34, 26.99], [-6.62, 6.8, 26.7], [-4.33, 9.22, 26.79], [-6.4, 1.59, 26.57], [-4.2, 3.75, 26.72]], "relaxed_positions_A": [[-7.19, 2.11, 6.92], [-5.39, 0.98, 6.58], [-5.39, 3.43, 6.64], [-5.39, 9.96, 8.19], [-7.19, 0.75, 8.44], [-7.19, 3.39, 8.47], [-7.19, 2.55, 10.41], [-5.39, 1.6, 10.4], [-5.4, 4.19, 10.25], [-5.39, 0.0, 12.09], [-7.19, 1.04, 12.09], [-7.19, 3.64, 12.09], [-7.19, 2.6, 13.89], [-5.39, 1.56, 13.89], [-5.39, 4.16, 13.89], [-5.39, 0.0, 15.69], [-7.19, 1.04, 15.69], [-7.19, 3.64, 15.69], [-7.19, 2.6, 17.48], [-5.39, 1.56, 17.48], [-5.39, 4.16, 17.48], [-5.39, 0.0, 19.28], [-7.19, 1.04, 19.28], [-7.19, 3.64, 19.28], [-7.19, 2.65, 21.08], [-5.51, 1.51, 21.12], [-5.27, 4.12, 21.06], [-5.29, 10.45, 22.83], [-7.12, 1.04, 23.19], [-6.93, 3.64, 22.89], [-7.35, 2.45, 24.72], [-4.44, 1.12, 24.86], [-6.43, 4.15, 25.41], [-7.19, 7.31, 6.92], [-5.39, 6.18, 6.58], [-5.39, 8.63, 6.64], [-5.39, 4.76, 8.19], [-7.19, 5.95, 8.44], [-7.19, 8.59, 8.47], [-7.19, 7.75, 10.41], [-5.39, 6.8, 10.4], [-5.4, 9.39, 10.25], [-5.39, 5.2, 12.09], [-7.19, 6.24, 12.09], [-7.19, 8.84, 12.09], [-7.19, 7.8, 13.89], [-5.39, 6.76, 13.89], [-5.39, 9.36, 13.89], [-5.39, 5.2, 15.69], [-7.19, 6.24, 15.69], [-7.19, 8.84, 15.69], [-7.19, 7.8, 17.48], [-5.39, 6.76, 17.48], [-5.39, 9.36, 17.48], [-5.39, 5.2, 19.28], [-7.19, 6.24, 19.28], [-7.19, 8.84, 19.28], [-7.25, 7.82, 21.09], [-5.5, 6.74, 21.08], [-5.22, 9.35, 21.09], [-5.39, 5.28, 22.79], [-7.25, 6.24, 22.93], [-6.95, 8.86, 22.85], [-7.29, 7.51, 24.66], [-4.96, 6.69, 24.55], [-6.63, 9.21, 25.38], [-3.6, 2.11, 6.92], [-1.8, 0.98, 6.58], [-1.8, 3.43, 6.64], [-1.8, 9.96, 8.19], [-3.59, 0.75, 8.44], [-3.6, 3.39, 8.47], [-3.59, 2.55, 10.41], [-1.8, 1.6, 10.4], [-1.8, 4.19, 10.25], [-1.8, 0.0, 12.09], [-3.6, 1.04, 12.09], [-3.6, 3.64, 12.09], [-3.6, 2.6, 13.89], [-1.8, 1.56, 13.89], [-1.8, 4.16, 13.89], [-1.8, 0.0, 15.69], [-3.6, 1.04, 15.69], [-3.6, 3.64, 15.69], [-3.6, 2.6, 17.48], [-1.8, 1.56, 17.48], [-1.8, 4.16, 17.48], [-1.8, 0.0, 19.28], [-3.6, 1.04, 19.28], [-3.6, 3.64, 19.28], [-3.58, 2.61, 21.09], [-1.67, 1.54, 21.08], [-2.0, 4.13, 21.06], [-1.73, 0.1, 22.73], [-3.59, 0.98, 22.38], [-3.69, 3.78, 23.26], [-3.26, 2.83, 24.96], [-1.88, 1.49, 24.2], [-1.44, 3.82, 25.31], [-3.6, 7.31, 6.92], [-1.8, 6.18, 6.58], [-1.8, 8.63, 6.64], [-1.8, 4.76, 8.19], [-3.59, 5.95, 8.44], [-3.6, 8.59, 8.47], [-3.59, 7.75, 10.41], [-1.8, 6.8, 10.4], [-1.8, 9.39, 10.25], [-1.8, 5.2, 12.09], [-3.6, 6.24, 12.09], [-3.6, 8.84, 12.09], [-3.6, 7.8, 13.89], [-1.8, 6.76, 13.89], [-1.8, 9.36, 13.89], [-1.8, 5.2, 15.69], [-3.6, 6.24, 15.69], [-3.6, 8.84, 15.69], [-3.6, 7.8, 17.48], [-1.8, 6.76, 17.48], [-1.8, 9.36, 17.48], [-1.8, 5.2, 19.28], [-3.6, 6.24, 19.28], [-3.6, 8.84, 19.28], [-3.6, 7.79, 21.08], [-1.71, 6.73, 21.07], [-1.94, 9.32, 21.02], [-1.81, 5.28, 22.79], [-3.62, 6.12, 22.34], [-3.62, 8.99, 23.23], [-3.36, 8.18, 25.02], [-2.08, 6.66, 24.34], [-1.53, 8.96, 25.46], [-0.0, 2.11, 6.92], [-8.99, 0.98, 6.58], [-8.99, 3.43, 6.64], [-8.99, 9.96, 8.19], [-10.79, 0.75, 8.44], [-0.0, 3.39, 8.47], [-10.78, 2.55, 10.41], [-8.99, 1.6, 10.4], [-8.99, 4.19, 10.25], [-8.99, 0.0, 12.09], [0.0, 1.04, 12.09], [0.0, 3.64, 12.09], [0.0, 2.6, 13.89], [-8.99, 1.56, 13.89], [-8.99, 4.16, 13.89], [-8.99, 0.0, 15.69], [0.0, 1.04, 15.69], [0.0, 3.64, 15.69], [0.0, 2.6, 17.48], [-8.99, 1.56, 17.48], [-8.99, 4.16, 17.48], [-8.99, 0.0, 19.28], [0.0, 1.04, 19.28], [0.0, 3.64, 19.28], [-10.69, 2.6, 21.08], [-8.91, 1.59, 21.02], [-8.99, 4.16, 21.14], [-8.82, 10.17, 23.16], [-10.56, 0.98, 22.87], [-0.28, 3.66, 22.83], [-10.8, 2.3, 24.57], [-9.06, 1.06, 25.11], [-9.05, 3.49, 24.29], [-0.0, 7.31, 6.92], [-8.99, 6.18, 6.58], [-8.99, 8.63, 6.64], [-8.99, 4.76, 8.19], [-10.79, 5.95, 8.44], [-0.0, 8.59, 8.47], [-10.78, 7.75, 10.41], [-8.99, 6.8, 10.4], [-8.99, 9.39, 10.25], [-8.99, 5.2, 12.09], [0.0, 6.24, 12.09], [0.0, 8.84, 12.09], [0.0, 7.8, 13.89], [-8.99, 6.76, 13.89], [-8.99, 9.36, 13.89], [-8.99, 5.2, 15.69], [0.0, 6.24, 15.69], [0.0, 8.84, 15.69], [0.0, 7.8, 17.48], [-8.99, 6.76, 17.48], [-8.99, 9.36, 17.48], [-8.99, 5.2, 19.28], [0.0, 6.24, 19.28], [0.0, 8.84, 19.28], [-10.77, 7.83, 21.11], [-9.0, 6.79, 21.02], [-9.03, 9.38, 21.21], [-8.99, 5.02, 23.03], [-10.72, 6.23, 22.88], [-0.45, 8.8, 22.93], [-0.13, 7.49, 24.59], [-9.08, 6.24, 24.81], [-9.09, 8.62, 24.28], [-1.59, 0.81, 44.64], [-3.32, 3.2, 44.07], [-1.88, 5.88, 44.2], [-3.26, 8.49, 44.14], [-3.49, 1.44, 44.39], [-1.74, 4.07, 44.26], [-3.41, 6.75, 44.55], [-1.66, 9.28, 44.27], [-9.8, 5.98, 42.95], [-0.79, 8.57, 42.8], [-9.75, 0.77, 42.87], [-0.77, 3.37, 42.79], [-0.93, 6.64, 42.82], [-9.77, 9.19, 42.79], [-0.7, 1.49, 42.94], [-9.77, 3.89, 42.74], [-1.65, 0.75, 41.27], [-3.5, 3.28, 41.16], [-1.73, 5.97, 41.2], [-3.48, 8.57, 41.17], [-3.6, 1.37, 41.21], [-1.7, 3.98, 41.19], [-3.45, 6.68, 41.27], [-1.66, 9.06, 41.17], [-9.76, 5.93, 39.61], [-0.82, 8.47, 39.61], [-9.81, 0.75, 39.61], [-0.8, 3.37, 39.6], [-0.91, 6.56, 39.61], [-9.8, 9.18, 39.61], [-0.73, 1.49, 39.61], [-9.76, 3.84, 39.61], [-1.67, 0.73, 38.0], [-3.52, 3.27, 38.0], [-1.72, 5.96, 38.0], [-3.5, 8.57, 38.0], [-3.61, 1.36, 38.0], [-1.71, 3.98, 38.0], [-3.43, 6.69, 38.0], [-1.67, 9.04, 38.0], [-9.76, 5.93, 36.39], [-0.82, 8.47, 36.39], [-9.81, 0.75, 36.39], [-0.8, 3.37, 36.39], [-0.91, 6.56, 36.39], [-9.8, 9.18, 36.39], [-0.73, 1.49, 36.39], [-9.76, 3.84, 36.39], [-1.67, 0.73, 34.78], [-3.52, 3.27, 34.78], [-1.72, 5.96, 34.78], [-3.5, 8.57, 34.78], [-3.61, 1.36, 34.78], [-1.71, 3.98, 34.78], [-3.43, 6.69, 34.78], [-1.67, 9.04, 34.78], [-9.76, 5.93, 33.17], [-0.82, 8.47, 33.17], [-9.81, 0.75, 33.17], [-0.8, 3.37, 33.17], [-0.91, 6.56, 33.17], [-9.8, 9.18, 33.17], [-0.73, 1.49, 33.17], [-9.76, 3.84, 33.17], [-1.67, 0.75, 31.52], [-3.5, 3.29, 31.56], [-1.74, 5.96, 31.54], [-3.5, 8.56, 31.57], [-3.62, 1.37, 31.52], [-1.7, 3.98, 31.57], [-3.46, 6.67, 31.51], [-1.69, 9.06, 31.61], [-9.85, 5.95, 29.97], [-0.85, 8.51, 30.02], [-9.83, 0.76, 29.96], [-0.79, 3.38, 29.98], [-1.04, 6.6, 29.88], [-9.83, 9.2, 30.06], [-0.79, 1.49, 29.84], [-9.75, 3.86, 30.05], [-1.66, 0.78, 28.12], [-3.45, 3.28, 28.36], [-1.69, 6.03, 28.12], [-3.5, 8.57, 28.31], [-3.67, 1.35, 28.16], [-1.71, 4.05, 28.41], [-3.5, 6.67, 27.85], [-1.74, 9.11, 28.47], [-9.44, 5.88, 26.76], [-0.68, 8.56, 27.08], [-9.73, 0.69, 26.82], [-0.68, 3.49, 26.98], [-0.56, 6.72, 26.73], [-9.83, 9.3, 27.05], [-0.56, 1.63, 26.57], [-9.74, 3.97, 27.02], [-6.99, 0.81, 44.64], [-8.71, 3.2, 44.07], [-7.28, 5.88, 44.2], [-8.66, 8.49, 44.14], [-8.88, 1.44, 44.39], [-7.13, 4.07, 44.26], [-8.81, 6.75, 44.55], [-7.06, 9.28, 44.27], [-4.4, 5.98, 42.95], [-6.18, 8.57, 42.8], [-4.36, 0.77, 42.87], [-6.16, 3.37, 42.79], [-6.32, 6.64, 42.82], [-4.38, 9.19, 42.79], [-6.09, 1.49, 42.94], [-4.37, 3.89, 42.74], [-7.04, 0.75, 41.27], [-8.9, 3.28, 41.16], [-7.12, 5.97, 41.2], [-8.87, 8.57, 41.17], [-9.0, 1.37, 41.21], [-7.09, 3.98, 41.19], [-8.84, 6.68, 41.27], [-7.05, 9.06, 41.17], [-4.37, 5.93, 39.61], [-6.21, 8.47, 39.61], [-4.42, 0.75, 39.61], [-6.19, 3.37, 39.6], [-6.31, 6.56, 39.61], [-4.4, 9.18, 39.61], [-6.13, 1.49, 39.61], [-4.36, 3.84, 39.61], [-7.06, 0.73, 38.0], [-8.91, 3.27, 38.0], [-7.11, 5.96, 38.0], [-8.89, 8.57, 38.0], [-9.0, 1.36, 38.0], [-7.1, 3.98, 38.0], [-8.82, 6.69, 38.0], [-7.06, 9.04, 38.0], [-4.37, 5.93, 36.39], [-6.21, 8.47, 36.39], [-4.42, 0.75, 36.39], [-6.19, 3.37, 36.39], [-6.31, 6.56, 36.39], [-4.4, 9.18, 36.39], [-6.13, 1.49, 36.39], [-4.36, 3.84, 36.39], [-7.06, 0.73, 34.78], [-8.91, 3.27, 34.78], [-7.11, 5.96, 34.78], [-8.89, 8.57, 34.78], [-9.0, 1.36, 34.78], [-7.1, 3.98, 34.78], [-8.82, 6.69, 34.78], [-7.06, 9.04, 34.78], [-4.37, 5.93, 33.17], [-6.21, 8.47, 33.17], [-4.42, 0.75, 33.17], [-6.19, 3.37, 33.17], [-6.31, 6.56, 33.17], [-4.4, 9.18, 33.17], [-6.13, 1.49, 33.17], [-4.36, 3.84, 33.17], [-7.05, 0.76, 31.53], [-8.89, 3.28, 31.6], [-7.09, 5.96, 31.56], [-8.89, 8.57, 31.59], [-9.01, 1.37, 31.57], [-7.08, 3.98, 31.58], [-8.81, 6.68, 31.56], [-7.06, 9.07, 31.6], [-4.24, 5.99, 29.77], [-6.18, 8.5, 30.03], [-4.39, 0.75, 29.88], [-6.14, 3.4, 30.01], [-6.2, 6.59, 29.99], [-4.38, 9.16, 29.95], [-6.09, 1.52, 29.9], [-4.32, 3.89, 29.94], [-7.1, 0.8, 28.3], [-8.86, 3.32, 28.46], [-7.11, 6.04, 28.45], [-8.88, 8.6, 28.48], [-8.98, 1.42, 28.41], [-7.01, 4.07, 28.43], [-8.8, 6.73, 28.5], [-7.05, 9.13, 28.5], [-4.87, 5.76, 26.35], [-6.16, 8.59, 26.97], [-4.71, 0.68, 26.59], [-6.03, 3.36, 26.98], [-6.62, 6.78, 26.73], [-4.37, 9.2, 26.76], [-6.41, 1.61, 26.56], [-4.2, 3.74, 26.71]], "largest_force_eV_per_A": 0.03}, "notes_on_the_results": {"warnings": ["The joined cell has rearranged, moving an atom of O in ZrO₂ by 1.4 Å, and another search could end elsewhere.", "The crystals have begun to react or mix, and the values include that. These atoms have lost at least half of their shortest bonds to their own crystal, and are bonded to the other: 2 O of ZrO₂ (from Zr to Al)."]}, "run_times": ["structure search with the learned potential PET-MAD and D3 (390 atoms): 1,434 s on 16 vCPUs (Intel Xeon).", "r²SCAN+rVV10 potentials and edges of a bulk crystal in our DFT code, 2 runs (6 to 8 atoms): 4 s each on 16 vCPUs (AMD EPYC).", "HSE06 band edges of a bulk crystal in our DFT code, 2 runs (6 to 8 atoms): 6 to 8 s each on 16 vCPUs (AMD EPYC).", "r²SCAN+rVV10 relaxation of a slab in our DFT code, 3 runs (192 to 390 atoms): 187 to 1,692 s each on 16 vCPUs (Intel Xeon).", "r²SCAN+rVV10 single point of a slab in our DFT code, 3 runs (192 to 390 atoms): 59 to 536 s each on 16 vCPUs (Intel Xeon)."]}